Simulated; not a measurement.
{"material": "P6₃/mmc AgAlO₂(10-10) on I-42d AgGaTe₂(110)", "family": "junctions of semiconductors and insulators", "design": {"substrate": "AgGaTe2", "film": "AgAlO2", "fit": 1}, "method": "One abrupt interface between two stoichiometric slabs in vacuum, at 0 K, with the film strained to the substrate. Indices are on the axes of each space group's standard setting. Each crystal was relaxed beforehand in r²SCAN+rVV10 in VASP. The learned potential PET-MAD ranked its faces and endings, and with D3 chose the arrangement, and but for magnetic metals and some other magnets set the film's thinning and inner displacements and each slab's far face, which DFT holds as they are. r²SCAN+rVV10 in our DFT code (PAW, 480 eV, dipole correction) relaxed up to 6 Å on each side of the interface, and the same atoms of each slab alone, for up to three pairs of endings. The values are those of the pair with the highest work of separation less the cost of its two cuts, which is the potential's less what the bare slabs gain in DFT. Band edges are those of the unstrained bulk crystals in HSE06, plus any spin–orbit shift from r²SCAN in VASP, lined up by the atoms' potentials in each slab's middle, and followed to the interface along any field there.", "check_against_measurements": {"summary": "The valence offsets were compared with published measurements on 103 pairs, whatever face was measured, and the conduction offsets on 40, many of them derived from measured gaps. They were 0.91 and 0.93 eV off (root mean square). Half of the valence offsets were within 0.38 eV, but 19 missed by over 1 eV, and the worst by 3.9 eV. Sorted afterwards, those with a face that is said to be made neutral by a partly filled plane, or with a warning of a field, did no better than predicting no change, and those with a gap of over 6 eV were about 1.2 eV off. The work and the dipole are unchecked. About a fifth of the library was added after this comparison: most of its magnets, ordered alloys and semimetals, every crystal of over 24 atoms, and those with Pr, Nd or a noble gas.", "properties": {"valence offset": {"bar": "missed, with a mean error in a change of 0.92 eV, against a bar of 0.35 and 1.76 for predicting no change", "least_change_taken_as_resolved": "0.95 eV"}, "conduction offset": {"bar": "missed, with a mean error in a change of 0.70 eV, against a bar of 0.35 and 1.42 for predicting no change", "least_change_taken_as_resolved": "0.95 eV"}}}, "known_limit": "Our DFT code often warns that a k-mesh, which is shifted off Γ, lacks the crystal's symmetry. For 107 bulk crystals with that warning, the HSE06 gaps were within 0.1 eV of VASP's. Its effect on the slabs is untested.", "warnings": ["Nothing tests how far the two crystals would react in time, or whether this interface could be grown. Other faces, endings or oxygen contents can give very different values."], "caution": "Some of these results are doubtful; see the notes after them.", "substrate": {"formula": "AgGaTe2", "space_group": "I-42d", "lattice_lengths_A": [6.32, 6.32, 12.068], "face": "(110)", "cells_in_the_ending": 1, "outer_planes_before_relaxing": "AgGaTe₂, AgGaTe₂ at 2.3 Å", "on_the_relaxed_bare_face": "each element's outermost atom lies at a depth of 0.0 Å for Te, 1.2 Å for Ga and 1.2 Å for Ag", "hse06_gap_eV": 1.06, "r2scan_rvv10_gap_without_spin_orbit_coupling_eV": 0.77, "spin_orbit_coupling_included": true, "bare_ionisation_energy_eV": 5.2, "bare_electron_affinity_eV": 4.14}, "film": {"formula": "AgAlO2", "space_group": "P6_3/mmc", "lattice_lengths_A": [2.869, 2.869, 12.224], "face": "(10-10)", "cells_in_the_ending": 1, "outer_planes_before_relaxing": "AgO₂, Al₂ at 0.8 Å, AgO₂ at 1.7 Å, AgO₂ at 2.5 Å", "on_the_relaxed_bare_face": "each element's outermost atom lies at a depth of 0.0 Å for Ag, 0.2 Å for O and 1.0 Å for Al", "note": "The lattice lengths are the unstrained crystal's, and the bare levels the strained film's.", "hse06_gap_eV": 2.88, "r2scan_rvv10_gap_without_spin_orbit_coupling_eV": 1.92, "spin_orbit_coupling_included": true, "bare_ionisation_energy_eV": 6.52, "bare_electron_affinity_eV": 3.64}, "fit": "3 cells of AgAlO₂(10-10) on 2 of AgGaTe₂(110), with [1-210] along [1-10], in 107.9 Å² and 272 atoms; the film is strained by +3.8% and −1.3% in the plane and −0.6% along its normal", "values": {"valence_offset_eV": -1.78, "conduction_offset_eV": 0.04, "work_of_separation_J_per_m2": 0.55, "shortest_distance_across_A": 1.87, "interface_dipole_eV": -0.46, "alignment": "between types I and II, as the two conduction edges are nearly level"}, "standard_errors": {}, "definitions": {"valence_offset_eV": "The film's valence edge less the substrate's.", "conduction_offset_eV": "The film's conduction edge less the substrate's.", "work_of_separation_J_per_m2": "The energy to part the interface into two relaxed slabs, with the film still strained.", "shortest_distance_across_A": "The shortest distance between an atom of the substrate and one of the film.", "interface_dipole_eV": "How far joining raises the film's levels against the substrate's, from where a common vacuum level puts them."}, "search": ["the learned potential PET-MAD, with D3's dispersion, relaxed 32 placings, and has a work of separation of 0.55 J/m² for this one", "AgGaTe₂ ends, before relaxing and in one cell of its face, in AgGaTe₂, AgGaTe₂ at 2.3 Å", "AgAlO₂ ends, before relaxing and in one cell of its face, in AgO₂, Al₂ at 0.8 Å, AgO₂ at 1.7 Å, AgO₂ at 2.5 Å"], "other_endings": [], "bonding": "shortest distance across 1.87 Å (O–Ga, the film's atom first); contacts within 1.17 times their covalent radii and 0.7 Å of both atoms' shortest: O–Ga 1.9 per nm² at 1.87–1.93 Å, O–Ag 0.9 per nm² at 2.42 Å, Ag–Te 5.6 per nm² at 2.76–3.26 Å, Ag–Ag 0.9 per nm² at 3.04 Å", "structure": {"cell_A": [[5.319, 7.182, 0.0], [-9.698, 7.182, 0.0], [0.0, 0.0, 56.0]], "symbols": "Te Ag Ga Te Te Ag Ga Te Te Ag Ga Te Te Ag Ga Te Te Ag Ga Te Te Ag Ga Te Te Ag Ga Te Te Ag Ga Te Te Ag Ga Te Te Ag Ga Te Te Ag Ga Te Te Ag Ga Te Te Ag Ga Te Te Ag Ga Te Te Ag Ga Te Te Ag Ga Te Te Ag Ga Te Te Ag Ga Te Te Ag Ga Te Te Ag Ga Te Ag O O Al Al Ag O O Ag O O Al Al Ag O O Ag O O Al Al Ag O O Ag O O Al Al Ag O O Ag O O Al Al Ag O O Ag O O Al Al Ag O O Ag O O Al Al Ag O O Ag O O Al Al Ag O O Ag O O Al Al Ag O O Ag O O Al Al Ag O O Ag O O Al Al Ag O O Ag O O Al Al Ag O O Ag O O Al Al Ag O O Ag O O Al Al Ag O O Ag O O Al Al Ag O O Ag O O Al Al Ag O O Ag O O Al Al Ag O O Ag O O Al Al Ag O O Ag O O Al Al Ag O O Ag O O Al Al Ag O O Ag O O Al Al Ag O O Ag O O Al Al Ag O O Ag O O Al Al Ag O O Ag O O Al Al Ag O O", "substrate_atoms": 80, "positions_from_the_learned_potential_A": [[-1.16, 6.2, 7.11], [-6.53, 7.34, 8.33], [-1.44, 3.99, 8.26], [-5.92, 10.04, 7.72], [0.12, 2.63, 9.83], [-4.15, 14.11, 9.66], [2.58, 3.6, 9.92], [2.8, 6.22, 10.03], [-5.87, 9.81, 12.05], [-1.09, 3.59, 12.13], [-5.94, 7.18, 12.13], [-0.93, 6.35, 12.21], [2.82, 6.35, 14.29], [2.66, 3.59, 14.37], [-0.0, 0.0, 14.37], [0.07, 2.63, 14.45], [-1.02, 6.22, 16.52], [-5.94, 7.18, 16.6], [-1.09, 3.59, 16.6], [-5.78, 9.94, 16.68], [0.16, 2.76, 18.76], [-0.0, 0.0, 18.84], [2.66, 3.59, 18.84], [2.73, 6.22, 18.92], [-5.87, 9.81, 20.99], [-1.09, 3.59, 21.07], [-5.94, 7.18, 21.07], [-0.93, 6.35, 21.15], [2.91, 6.19, 23.11], [-6.89, 10.57, 23.53], [-4.32, 14.3, 23.37], [0.14, 2.57, 23.27], [-1.18, 6.29, 25.41], [1.28, 7.39, 24.92], [-1.1, 3.67, 25.3], [-5.61, 9.87, 25.9], [0.49, 2.91, 27.2], [-0.0, 0.13, 27.54], [2.89, 4.16, 27.77], [2.62, 6.62, 27.25], [-3.35, 13.38, 7.11], [0.98, 7.34, 8.33], [-3.63, 11.17, 8.26], [-3.73, 2.85, 7.72], [-2.06, 9.81, 9.83], [-1.96, 6.93, 9.66], [0.39, 10.78, 9.92], [-4.71, 6.22, 10.03], [1.64, 9.81, 12.05], [-3.28, 10.77, 12.13], [1.56, 7.18, 12.13], [-8.44, 6.35, 12.21], [-4.68, 6.35, 14.29], [-4.85, 3.59, 14.37], [-2.19, 7.18, 14.37], [-2.12, 9.81, 14.45], [-3.21, 13.4, 16.52], [1.56, 7.18, 16.6], [-3.28, 10.77, 16.6], [-3.59, 2.76, 16.68], [-2.02, 9.94, 18.76], [-2.19, 7.18, 18.84], [-4.85, 3.59, 18.84], [-4.78, 6.22, 18.92], [1.64, 9.81, 20.99], [-3.28, 10.77, 21.07], [1.56, 7.18, 21.07], [-8.44, 6.35, 21.15], [-4.74, 6.45, 23.3], [-4.85, 3.67, 23.3], [-2.26, 7.26, 23.24], [-2.11, 9.87, 23.42], [-8.29, 6.2, 25.49], [-5.56, 7.03, 26.0], [-3.16, 10.74, 25.69], [-3.59, 2.83, 25.64], [-2.07, 9.78, 27.93], [-2.78, 7.08, 27.6], [0.52, 10.42, 27.95], [-5.05, 5.82, 28.44], [-6.05, 5.53, 48.89], [-7.74, 6.77, 48.72], [-4.36, 4.28, 48.72], [-7.42, 8.39, 47.89], [-2.91, 5.06, 47.89], [0.57, 4.33, 47.15], [2.26, 3.08, 47.16], [-1.12, 5.58, 47.17], [-5.16, 6.72, 46.31], [-6.83, 7.96, 46.21], [-3.49, 5.49, 46.21], [-8.5, 7.33, 45.45], [-3.61, 3.71, 45.45], [-0.31, 3.13, 44.65], [1.35, 1.9, 44.63], [-1.98, 4.36, 44.63], [-6.05, 5.52, 43.83], [-7.73, 6.77, 43.81], [-4.37, 4.28, 43.81], [-7.59, 8.51, 42.99], [-2.74, 4.93, 42.99], [0.57, 4.32, 42.15], [2.25, 3.08, 42.16], [-1.1, 5.57, 42.16], [-5.17, 6.72, 41.35], [-6.84, 7.96, 41.35], [-3.49, 5.48, 41.35], [-8.48, 7.32, 40.52], [-3.62, 3.73, 40.52], [-0.32, 3.13, 39.69], [1.36, 1.89, 39.69], [-1.99, 4.37, 39.69], [-6.05, 5.52, 38.88], [-7.72, 6.76, 38.88], [-4.37, 4.29, 38.88], [-7.59, 8.51, 38.05], [-2.74, 4.93, 38.05], [0.57, 4.32, 37.22], [2.25, 3.08, 37.22], [-1.1, 5.57, 37.22], [-5.17, 6.72, 36.41], [-6.84, 7.96, 36.41], [-3.49, 5.48, 36.41], [-8.48, 7.32, 35.58], [-3.62, 3.73, 35.58], [-0.32, 3.13, 34.75], [1.36, 1.89, 34.76], [-1.99, 4.37, 34.75], [-6.05, 5.52, 33.9], [-7.73, 6.76, 33.93], [-4.37, 4.29, 33.93], [-7.58, 8.5, 33.14], [-2.75, 4.95, 33.15], [0.57, 4.36, 32.26], [2.22, 3.12, 32.31], [-1.08, 5.6, 32.33], [-5.17, 6.74, 31.37], [-6.86, 7.96, 31.46], [-3.48, 5.51, 31.51], [-8.61, 7.4, 30.71], [-3.56, 3.77, 30.69], [-0.39, 3.12, 29.84], [-8.31, 9.01, 29.89], [-2.07, 4.45, 29.86], [-4.28, 7.92, 48.89], [-5.97, 9.16, 48.72], [-2.59, 6.67, 48.72], [-5.64, 10.78, 47.89], [-1.14, 7.45, 47.89], [2.34, 6.72, 47.15], [4.03, 5.47, 47.16], [0.66, 7.97, 47.17], [-3.39, 9.12, 46.31], [-5.06, 10.35, 46.21], [-1.72, 7.88, 46.21], [-6.72, 9.73, 45.45], [-1.83, 6.11, 45.45], [1.46, 5.52, 44.65], [3.12, 4.29, 44.63], [-0.2, 6.76, 44.63], [-4.28, 7.92, 43.83], [-5.96, 9.16, 43.81], [-2.59, 6.67, 43.81], [-5.82, 10.91, 42.99], [-0.97, 7.32, 42.99], [2.34, 6.72, 42.15], [4.02, 5.48, 42.16], [0.67, 7.97, 42.16], [-3.39, 9.11, 41.35], [-5.06, 10.36, 41.35], [-1.71, 7.88, 41.35], [-6.7, 9.71, 40.52], [-1.85, 6.12, 40.52], [1.46, 5.52, 39.69], [3.13, 4.28, 39.69], [-0.21, 6.77, 39.69], [-4.28, 7.91, 38.88], [-5.95, 9.16, 38.88], [-2.6, 6.68, 38.88], [-5.82, 10.91, 38.05], [-0.97, 7.32, 38.05], [2.34, 6.72, 37.22], [4.02, 5.48, 37.22], [0.67, 7.97, 37.22], [-3.39, 9.11, 36.41], [-5.06, 10.36, 36.41], [-1.71, 7.88, 36.41], [-6.7, 9.71, 35.58], [-1.85, 6.12, 35.58], [1.46, 5.53, 34.74], [3.13, 4.29, 34.75], [-0.21, 6.78, 34.75], [-4.29, 7.92, 33.91], [-5.96, 9.16, 33.92], [-2.61, 6.69, 33.95], [-5.83, 10.91, 33.12], [-0.99, 7.35, 33.14], [2.32, 6.73, 32.19], [3.97, 5.49, 32.26], [0.68, 7.98, 32.23], [-3.43, 9.15, 31.38], [-5.11, 10.38, 31.43], [-1.76, 7.92, 31.51], [-6.84, 9.74, 30.7], [-1.78, 6.08, 30.7], [0.2, 5.51, 28.24], [-6.34, 11.17, 29.57], [-0.51, 6.95, 29.73], [-2.5, 10.31, 48.89], [-4.19, 11.56, 48.72], [-0.82, 9.06, 48.72], [-3.87, 13.17, 47.89], [0.63, 9.84, 47.89], [-1.2, 1.93, 47.15], [0.48, 0.68, 47.16], [-2.89, 3.18, 47.17], [-1.62, 11.51, 46.31], [-3.29, 12.74, 46.21], [0.05, 10.27, 46.21], [-4.95, 12.12, 45.45], [-0.06, 8.5, 45.45], [3.23, 7.92, 44.65], [4.89, 6.68, 44.63], [1.57, 9.15, 44.63], [-2.5, 10.31, 43.83], [-4.19, 11.56, 43.81], [-0.82, 9.07, 43.81], [-4.04, 13.3, 42.99], [0.81, 9.72, 42.99], [-1.2, 1.93, 42.15], [0.47, 0.69, 42.16], [-2.87, 3.18, 42.16], [-1.62, 11.5, 41.35], [-3.29, 12.75, 41.35], [0.06, 10.27, 41.35], [-4.93, 12.11, 40.52], [-0.08, 8.52, 40.52], [3.23, 7.91, 39.69], [4.91, 6.68, 39.69], [1.56, 9.16, 39.69], [-2.51, 10.31, 38.88], [-4.18, 11.55, 38.88], [-0.83, 9.07, 38.88], [-4.04, 13.3, 38.05], [0.81, 9.72, 38.05], [-1.2, 1.93, 37.22], [0.47, 0.69, 37.22], [-2.87, 3.18, 37.22], [-1.62, 11.5, 36.41], [-3.29, 12.75, 36.41], [0.06, 10.27, 36.41], [-4.93, 12.11, 35.58], [-0.08, 8.52, 35.58], [3.23, 7.91, 34.75], [4.9, 6.67, 34.75], [1.56, 9.16, 34.74], [-2.51, 10.32, 33.9], [-4.2, 11.55, 33.91], [-0.82, 9.08, 33.93], [-4.04, 13.29, 33.13], [0.79, 9.73, 33.12], [-1.24, 1.92, 32.27], [0.43, 0.69, 32.35], [-2.89, 3.16, 32.29], [-1.62, 11.52, 31.34], [-3.3, 12.74, 31.45], [0.05, 10.28, 31.46], [-5.0, 12.16, 30.65], [-0.11, 8.49, 30.65], [3.13, 7.99, 29.62], [-4.66, 13.76, 29.78], [1.22, 9.5, 29.51]], "relaxed_positions_A": [[-1.16, 6.2, 7.11], [-6.53, 7.34, 8.33], [-1.44, 3.99, 8.26], [-5.92, 10.04, 7.72], [0.12, 2.63, 9.83], [-4.15, 14.11, 9.66], [2.58, 3.6, 9.92], [2.8, 6.22, 10.03], [-5.87, 9.81, 12.05], [-1.09, 3.59, 12.13], [-5.94, 7.18, 12.13], [-0.93, 6.35, 12.21], [2.82, 6.35, 14.29], [2.66, 3.59, 14.37], [0.0, 0.0, 14.37], [0.07, 2.63, 14.45], [-1.02, 6.22, 16.52], [-5.94, 7.18, 16.6], [-1.09, 3.59, 16.6], [-5.78, 9.94, 16.68], [0.16, 2.76, 18.76], [0.0, 0.0, 18.84], [2.66, 3.59, 18.84], [2.73, 6.22, 18.92], [-5.87, 9.81, 20.99], [-1.09, 3.59, 21.07], [-5.94, 7.18, 21.07], [-0.93, 6.35, 21.15], [2.9, 6.21, 23.13], [-6.89, 10.59, 23.53], [-4.31, 14.3, 23.37], [0.15, 2.58, 23.26], [-1.14, 6.31, 25.4], [1.32, 7.46, 24.93], [-1.08, 3.69, 25.3], [-5.59, 9.88, 25.89], [0.52, 2.91, 27.19], [-0.05, 0.18, 27.53], [2.91, 4.16, 27.78], [2.61, 6.63, 27.28], [-3.35, 13.38, 7.11], [0.98, 7.34, 8.33], [-3.63, 11.17, 8.26], [-3.73, 2.85, 7.72], [-2.06, 9.81, 9.83], [-1.96, 6.93, 9.66], [0.39, 10.78, 9.92], [-4.71, 6.22, 10.03], [1.64, 9.81, 12.05], [-3.28, 10.77, 12.13], [1.56, 7.18, 12.13], [-8.44, 6.35, 12.21], [-4.68, 6.35, 14.29], [-4.85, 3.59, 14.37], [-2.19, 7.18, 14.37], [-2.12, 9.81, 14.45], [-3.21, 13.4, 16.52], [1.56, 7.18, 16.6], [-3.28, 10.77, 16.6], [-3.59, 2.76, 16.68], [-2.02, 9.94, 18.76], [-2.19, 7.18, 18.84], [-4.85, 3.59, 18.84], [-4.78, 6.22, 18.92], [1.64, 9.81, 20.99], [-3.28, 10.77, 21.07], [1.56, 7.18, 21.07], [-8.44, 6.35, 21.15], [-4.73, 6.45, 23.29], [-4.85, 3.69, 23.28], [-2.25, 7.27, 23.23], [-2.1, 9.87, 23.42], [-8.3, 6.2, 25.51], [-5.58, 7.05, 25.96], [-3.13, 10.74, 25.69], [-3.58, 2.89, 25.65], [-2.07, 9.8, 27.96], [-2.77, 7.12, 27.53], [0.52, 10.44, 27.97], [-5.02, 5.87, 28.42], [-6.05, 5.52, 48.9], [-7.74, 6.77, 48.72], [-4.37, 4.27, 48.73], [-7.42, 8.38, 47.9], [-2.92, 5.05, 47.9], [0.57, 4.33, 47.16], [2.25, 3.07, 47.17], [-1.12, 5.57, 47.17], [-5.17, 6.72, 46.31], [-6.84, 7.95, 46.21], [-3.5, 5.48, 46.21], [-8.5, 7.33, 45.45], [-3.61, 3.71, 45.46], [-0.32, 3.13, 44.65], [1.34, 1.89, 44.63], [-1.98, 4.36, 44.64], [-6.05, 5.52, 43.83], [-7.74, 6.76, 43.81], [-4.37, 4.28, 43.81], [-7.59, 8.51, 42.99], [-2.74, 4.92, 42.99], [0.57, 4.32, 42.16], [2.24, 3.08, 42.16], [-1.1, 5.57, 42.17], [-5.17, 6.71, 41.36], [-6.84, 7.96, 41.35], [-3.49, 5.48, 41.35], [-8.48, 7.31, 40.52], [-3.63, 3.73, 40.52], [-0.32, 3.12, 39.69], [1.36, 1.88, 39.69], [-1.99, 4.37, 39.7], [-6.06, 5.52, 38.89], [-7.73, 6.76, 38.88], [-4.38, 4.28, 38.88], [-7.59, 8.51, 38.05], [-2.74, 4.92, 38.05], [0.57, 4.32, 37.22], [2.24, 3.08, 37.23], [-1.1, 5.57, 37.23], [-5.17, 6.71, 36.42], [-6.84, 7.96, 36.41], [-3.49, 5.48, 36.41], [-8.48, 7.31, 35.58], [-3.63, 3.73, 35.58], [-0.32, 3.12, 34.73], [1.35, 1.88, 34.76], [-1.99, 4.37, 34.76], [-6.05, 5.52, 33.9], [-7.73, 6.75, 33.94], [-4.38, 4.28, 33.95], [-7.59, 8.5, 33.14], [-2.75, 4.95, 33.15], [0.56, 4.35, 32.23], [2.22, 3.12, 32.31], [-1.09, 5.6, 32.33], [-5.18, 6.73, 31.36], [-6.85, 7.96, 31.48], [-3.49, 5.51, 31.53], [-8.61, 7.39, 30.71], [-3.57, 3.77, 30.71], [-0.4, 3.12, 29.79], [-8.3, 8.99, 29.9], [-2.09, 4.45, 29.89], [-4.28, 7.92, 48.9], [-5.97, 9.16, 48.72], [-2.6, 6.67, 48.73], [-5.65, 10.78, 47.9], [-1.14, 7.45, 47.9], [2.34, 6.72, 47.16], [4.03, 5.47, 47.17], [0.65, 7.97, 47.17], [-3.39, 9.11, 46.31], [-5.06, 10.35, 46.21], [-1.73, 7.88, 46.21], [-6.73, 9.72, 45.45], [-1.84, 6.1, 45.46], [1.45, 5.52, 44.65], [3.12, 4.29, 44.63], [-0.21, 6.75, 44.64], [-4.28, 7.91, 43.83], [-5.96, 9.16, 43.81], [-2.6, 6.67, 43.81], [-5.82, 10.91, 42.99], [-0.97, 7.32, 42.99], [2.34, 6.71, 42.16], [4.02, 5.48, 42.16], [0.67, 7.96, 42.17], [-3.4, 9.11, 41.36], [-5.07, 10.35, 41.35], [-1.72, 7.87, 41.35], [-6.71, 9.71, 40.52], [-1.86, 6.12, 40.52], [1.45, 5.52, 39.69], [3.13, 4.28, 39.69], [-0.22, 6.77, 39.7], [-4.28, 7.91, 38.89], [-5.95, 9.15, 38.88], [-2.61, 6.68, 38.88], [-5.82, 10.91, 38.05], [-0.97, 7.32, 38.05], [2.34, 6.71, 37.22], [4.02, 5.48, 37.23], [0.67, 7.96, 37.23], [-3.4, 9.11, 36.42], [-5.07, 10.35, 36.41], [-1.72, 7.87, 36.41], [-6.71, 9.71, 35.58], [-1.86, 6.12, 35.58], [1.46, 5.53, 34.72], [3.12, 4.28, 34.76], [-0.21, 6.77, 34.75], [-4.29, 7.91, 33.9], [-5.97, 9.16, 33.93], [-2.61, 6.68, 33.96], [-5.83, 10.91, 33.12], [-1.0, 7.35, 33.14], [2.32, 6.73, 32.16], [3.96, 5.48, 32.27], [0.67, 7.98, 32.24], [-3.44, 9.14, 31.38], [-5.1, 10.37, 31.45], [-1.77, 7.93, 31.53], [-6.83, 9.72, 30.7], [-1.8, 6.07, 30.71], [0.21, 5.51, 28.26], [-6.31, 11.15, 29.58], [-0.52, 6.95, 29.75], [-2.51, 10.31, 48.9], [-4.2, 11.56, 48.72], [-0.82, 9.06, 48.73], [-3.87, 13.17, 47.9], [0.63, 9.84, 47.9], [-1.21, 1.93, 47.16], [0.48, 0.68, 47.17], [-2.89, 3.18, 47.17], [-1.62, 11.51, 46.31], [-3.29, 12.74, 46.21], [0.05, 10.27, 46.21], [-4.95, 12.12, 45.45], [-0.06, 8.5, 45.46], [3.23, 7.91, 44.65], [4.89, 6.68, 44.63], [1.57, 9.15, 44.64], [-2.51, 10.31, 43.83], [-4.19, 11.55, 43.81], [-0.82, 9.06, 43.81], [-4.05, 13.3, 42.99], [0.8, 9.71, 42.99], [-1.21, 1.93, 42.16], [0.47, 0.69, 42.16], [-2.88, 3.17, 42.17], [-1.62, 11.5, 41.36], [-3.29, 12.75, 41.35], [0.05, 10.27, 41.35], [-4.93, 12.1, 40.52], [-0.08, 8.51, 40.52], [3.23, 7.91, 39.69], [4.9, 6.67, 39.69], [1.56, 9.16, 39.7], [-2.51, 10.3, 38.89], [-4.18, 11.55, 38.88], [-0.83, 9.07, 38.88], [-4.05, 13.3, 38.05], [0.8, 9.71, 38.05], [-1.21, 1.93, 37.22], [0.47, 0.69, 37.23], [-2.88, 3.17, 37.23], [-1.62, 11.5, 36.42], [-3.29, 12.75, 36.41], [0.05, 10.27, 36.41], [-4.93, 12.1, 35.58], [-0.08, 8.51, 35.58], [3.22, 7.91, 34.73], [4.89, 6.67, 34.76], [1.56, 9.15, 34.75], [-2.51, 10.31, 33.9], [-4.2, 11.55, 33.93], [-0.82, 9.08, 33.94], [-4.04, 13.28, 33.13], [0.79, 9.72, 33.12], [-1.24, 1.91, 32.23], [0.43, 0.68, 32.35], [-2.9, 3.15, 32.3], [-1.63, 11.52, 31.36], [-3.3, 12.73, 31.48], [0.04, 10.28, 31.48], [-5.01, 12.16, 30.66], [-0.12, 8.49, 30.65], [3.14, 8.01, 29.6], [-4.65, 13.75, 29.8], [1.2, 9.52, 29.53]], "largest_force_eV_per_A": 0.036}, "notes_on_the_results": {"warnings": ["In the slab of AgAlO₂, the elements' potentials have shifted from the bulk's by amounts that differ by 0.26 eV, and their mean places its edges.", "The joined cell has rearranged, moving an atom of Ag in AgAlO₂ by 2.0 Å, and another search could end elsewhere.", "The crystals have begun to react or mix, and the values include that. These atoms have lost at least half of their shortest bonds to their own crystal, and are bonded to the other: 1 Ag of AgAlO₂ (from O to Te)."]}, "run_times": ["structure search with the learned potential PET-MAD and D3 (272 atoms): 1,014 s on 16 vCPUs (AMD EPYC).", "r²SCAN+rVV10 potentials and edges of a bulk crystal in our DFT code, 2 runs (8 atoms): 3 to 8 s each on 16 vCPUs (AMD EPYC).", "HSE06 band edges of a bulk crystal in our DFT code, 2 runs (8 atoms): 8 to 13 s each on 16 vCPUs (AMD EPYC).", "r²SCAN+rVV10 relaxation of a slab in our DFT code, 3 runs (80 to 272 atoms): 149 to 2,507 s each on 16 vCPUs (Intel Xeon).", "r²SCAN+rVV10 single point of a slab in our DFT code (272 atoms): 390 s on 60 vCPUs (Intel Xeon).", "r²SCAN+rVV10 single point of a slab in our DFT code, 2 runs (80 to 192 atoms): 183 to 245 s each on 16 vCPUs (Intel Xeon)."]}